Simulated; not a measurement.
{"formula": "Sr2CaPt7Al2", "space_group": "R-3m", "property": "orbital make-up of the electronic states", "method": {"name": "r²SCAN, with Löwdin's projections of the states", "program": "our DFT code", "known_error": "In our tests on 61 crystals, our DFT code and VASP agreed within 0.05 eV on a centre and 1 point on a share nine times in ten, but another choice of orbitals often changes a share by 10 to 60% of itself, and typically moves a centre by 0.1 eV, or by 0.3 for an early metal's d and 0.7 for a metal's p."}, "notes": ["Our DFT code projects the states on free atoms' orbitals, made orthogonal by Löwdin's method, and our own script averages over energy, so counts and shares are approximate.", "A shell's centre is the mean energy of the middle 80% of its filled states, over all its element's atoms, and its marks are the means around their 10% and 90% points. Its count includes its share of the bonds, so a formally empty shell has one too.", "Energies are from the Fermi level, and states are counted down to −12 eV, or −17 for Al 3p. A shell may have gaps between its marks, so its centre is a mean and needn't be a level. Weight in a distant band can pull a mark far out, and the centre too.", "Densities of states are of both spins, and are converged to about 5%, except beside narrow peaks and in dips. Those at the Fermi level are averaged over about 0.1 eV, so beside a steep edge they take in its tail.", "The rest of the states lies in shells that aren't named, such as most elements' outer s, or in no orbital, as between the atoms. Most metals' empty p shells aren't projected on, so their neighbours' counts and shares take in part of that weight.", "The empty d shells of Sr and Ca are projected on for the shares, and not for the counts.", "The d shells of Sr and Ca are wide enough to take in part of the neighbours' states, so their weight at the Fermi level can be too high.", "These states are calculated without spin–orbit coupling, which would split Pt 5d."], "structure": {"cell": {"a": 5.592, "c": 25.15}, "sites": [["Sr", "6c", 0, 0, 0.1401], ["Ca", "3a", 0, 0, 0], ["Pt", "3b", 0, 0, 0.5], ["Pt", "18h", 0.1659, 0.8341, 0.4089], ["Al", "6c", 0, 0, 0.3329]], "relaxed_in": "r²SCAN", "starting_structure": "a guess, made by putting other elements into another crystal's structure, and relaxing or resizing it with learned potentials"}, "values": {"filled_shells": {"Pt 5d": {"electrons_per_atom": 9.2, "centre_eV": -3.35, "lower_mark_eV": -5.3, "upper_mark_eV": -1.5}, "Al 3p": {"electrons_per_atom": 2.3, "centre_eV": -4.31, "lower_mark_eV": -7.3, "upper_mark_eV": -0.7}}, "states_at_the_fermi_level_per_eV_per_atom": 0.36, "mean_states_per_eV_per_atom_in_ranges_from_the_fermi_level": {"−1.5 to 0 eV": 0.44, "−0.3 to 0 eV": 0.41, "0 to 0.3 eV": 0.32, "0 to 1.5 eV": 0.37}, "shares_at_the_fermi_level_percent": {"Pt 5d": 41, "Al 3p": 17, "Sr 4d": 14, "Ca 3d": 4, "the rest": 24}, "states_at_the_fermi_level_per_eV_per_atom_of_its_element": {"Sr 4d": 0.3, "Ca 3d": 0.16, "Pt 5d": 0.26, "Al 3p": 0.37}}, "ground_state": {"method": "r²SCAN", "program": "our DFT code", "energy_above_hull_meV_per_atom": 8, "magnetic_order": "none"}, "notes_on_the_results": {"notes": ["Within 1.5 eV of the Fermi level the density of states, per eV and atom and averaged over about 0.1 eV, is highest (0.68) at the lower end of that range. Within 1.5 eV of the Fermi level it is lowest (0.28) at +0.30 eV."]}, "run_times": {"this_property": ["Our DFT code, r²SCAN single point with density of states, 2 runs (12 atoms, 8×8×8 k-mesh, 14×14×14 k-mesh for the density of states): 30 to 38 s each on 16 vCPUs (AMD EPYC).", "Of these, the runs added for the analysis of the shells (methods run: r²SCAN) used 10 vCPU-minutes.", "Of these, the runs added for the analysis of the Fermi level (methods run: r²SCAN) used 8.0 vCPU-minutes.", "A calculation may also rest on runs that weren't added for it."]}}